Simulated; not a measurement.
{"series": "Wet etching by HF₂⁻, with 2 further water molecules: Si–SiH₃, with OH or SiH₃ on the centre", "what_changes": "the number of SiH₃ groups on the centre", "about": "These values are gathered from the members' own records, and the series may have further members that aren't given here. A pair of members is compared in the methods that have both. The methods disagree on it if two put it in opposite orders, each by more than any stated margin, and it's otherwise too close to tell if one is within that margin. Signs are counted likewise. A percentage is null where the mean size is within the margin. Agreement between methods doesn't show that they're right.", "quantities": [{"quantity": "the free-energy barrier at 25 °C, in kJ/mol, as the largest rise from the separate reactants, their complex or an intermediate", "methods_and_checks": ["Each cluster is a free molecule, whose name gives the bond that breaks after a dash, or as atoms 1 and 2 of its SMILES, and one step's rate isn't a film's etch rate. The functionals' values are def2-TZVPD single points by PySCF 2.15.1, in SMD water unless another continuum is named, on B3LYP-D4's structures, which a learned potential proposed, and with B3LYP-D4's vibrations. Any CCSD(T) is Psi4 1.11's DLPNO, with MP2's correction to the basis limit and ωB97M-V's solvation. The separate reactants are the cluster alone, and the etchant with its waters, each at 1 mol/L but for water, which is pure. Every method's barrier is along the path whose top is the lowest found by ωB97M-V, though it may start from a minimum beside that path, and every method's highest free energy is on that same path, which needn't be the lowest by the other methods. These calculations missed their check against measurements. ωB97M-V's barriers are 13 kJ/mol (17%) off on average for molecules in water, and order 49 of 53 clearly different pairs rightly, but its differences are about as far off as the measured ones are large. Against films' etch rates it's 27 kJ/mol (30%) off for Si, Ge and their compounds, and 44 (54%) too low for metals' oxides. It orders only 24 of 35 clear pairs of films rightly, and wrongly makes nitride faster than silica in dilute HF, and Ge slower than Si in H₂O₂."], "members": [{"member": "Si(OH)₃–SiH₃", "note": "Associative.", "ωB97M-V": 58.7, "PBE0-D3(BJ)": 63.2, "r²SCAN-D4": 58.7, "LC-ωPBE-D3(BJ)": 84.3, "CCSD(T)": 63.4, "ωB97M-V in C-PCM": 51.8}, {"member": "Si(SiH₃)(OH)₂–SiH₃", "note": "Associative.", "ωB97M-V": 61.1, "PBE0-D3(BJ)": 66.2, "r²SCAN-D4": 58.6, "LC-ωPBE-D3(BJ)": 84.9, "CCSD(T)": 70.7, "ωB97M-V in C-PCM": 56.9}, {"member": "Si(SiH₃)₂(OH)–SiH₃", "note": "Associative.", "ωB97M-V": 82.7, "PBE0-D3(BJ)": 89.8, "r²SCAN-D4": 83.7, "LC-ωPBE-D3(BJ)": 106.5, "CCSD(T)": 91.9, "ωB97M-V in C-PCM": 78.5}], "agreement": {"margin": 4.0, "all methods": {"on_each_member's_sign": {"agree": 3, "disagree": 0}, "on_each_pair's_order": {"agree": 2, "disagree": 0, "too_close_to_tell": 1}}, "PBE0-D3(BJ) against ωB97M-V": {"on_each_member's_sign": {"agree": 3, "disagree": 0}, "on_each_pair's_order": {"agree": 2, "disagree": 0, "too_close_to_tell": 1}, "mean_difference": 5.57, "mean_absolute_difference_as_percent_of_the_mean_size": 8.2, "mean_absolute_difference_in_changes_between_members_as_percent_of_their_mean_size": 10.8}, "r²SCAN-D4 against ωB97M-V": {"on_each_member's_sign": {"agree": 3, "disagree": 0}, "on_each_pair's_order": {"agree": 2, "disagree": 0, "too_close_to_tell": 1}, "mean_difference": -0.5, "mean_absolute_difference_as_percent_of_the_mean_size": 1.7, "mean_absolute_difference_in_changes_between_members_as_percent_of_their_mean_size": 14.6}, "LC-ωPBE-D3(BJ) against ωB97M-V": {"on_each_member's_sign": {"agree": 3, "disagree": 0}, "on_each_pair's_order": {"agree": 2, "disagree": 0, "too_close_to_tell": 1}, "mean_difference": 24.4, "mean_absolute_difference_as_percent_of_the_mean_size": 36.1, "mean_absolute_difference_in_changes_between_members_as_percent_of_their_mean_size": 7.5}, "CCSD(T) against ωB97M-V": {"on_each_member's_sign": {"agree": 3, "disagree": 0}, "on_each_pair's_order": {"agree": 2, "disagree": 0, "too_close_to_tell": 1}, "mean_difference": 7.83, "mean_absolute_difference_as_percent_of_the_mean_size": 11.6, "mean_absolute_difference_in_changes_between_members_as_percent_of_their_mean_size": 20.4}, "ωB97M-V in C-PCM against ωB97M-V": {"on_each_member's_sign": {"agree": 3, "disagree": 0}, "on_each_pair's_order": {"agree": 2, "disagree": 0, "too_close_to_tell": 1}, "mean_difference": -5.1, "mean_absolute_difference_as_percent_of_the_mean_size": 7.6, "mean_absolute_difference_in_changes_between_members_as_percent_of_their_mean_size": 11.3}}}, {"quantity": "the path's highest free energy above the separate reactants at 25 °C, in kJ/mol", "methods_and_checks": ["Each cluster is a free molecule, whose name gives the bond that breaks after a dash, or as atoms 1 and 2 of its SMILES, and one step's rate isn't a film's etch rate. The functionals' values are def2-TZVPD single points by PySCF 2.15.1, in SMD water unless another continuum is named, on B3LYP-D4's structures, which a learned potential proposed, and with B3LYP-D4's vibrations. Any CCSD(T) is Psi4 1.11's DLPNO, with MP2's correction to the basis limit and ωB97M-V's solvation. The separate reactants are the cluster alone, and the etchant with its waters, each at 1 mol/L but for water, which is pure. Every method's barrier is along the path whose top is the lowest found by ωB97M-V, though it may start from a minimum beside that path, and every method's highest free energy is on that same path, which needn't be the lowest by the other methods. These calculations missed their check against measurements. ωB97M-V's barriers are 13 kJ/mol (17%) off on average for molecules in water, and order 49 of 53 clearly different pairs rightly, but its differences are about as far off as the measured ones are large. Against films' etch rates it's 27 kJ/mol (30%) off for Si, Ge and their compounds, and 44 (54%) too low for metals' oxides. It orders only 24 of 35 clear pairs of films rightly, and wrongly makes nitride faster than silica in dilute HF, and Ge slower than Si in H₂O₂."], "members": [{"member": "Si(OH)₃–SiH₃", "ωB97M-V": 58.7, "PBE0-D3(BJ)": 63.2, "r²SCAN-D4": 58.7, "LC-ωPBE-D3(BJ)": 84.3, "CCSD(T)": 63.4, "ωB97M-V in C-PCM": 51.8}, {"member": "Si(SiH₃)(OH)₂–SiH₃", "ωB97M-V": 61.1, "PBE0-D3(BJ)": 66.2, "r²SCAN-D4": 58.6, "LC-ωPBE-D3(BJ)": 84.9, "CCSD(T)": 70.7, "ωB97M-V in C-PCM": 56.9}, {"member": "Si(SiH₃)₂(OH)–SiH₃", "ωB97M-V": 82.7, "PBE0-D3(BJ)": 89.8, "r²SCAN-D4": 83.7, "LC-ωPBE-D3(BJ)": 106.5, "CCSD(T)": 91.9, "ωB97M-V in C-PCM": 78.5}], "agreement": {"margin": 4.0, "all methods": {"on_each_member's_sign": {"agree": 3, "disagree": 0}, "on_each_pair's_order": {"agree": 2, "disagree": 0, "too_close_to_tell": 1}}, "PBE0-D3(BJ) against ωB97M-V": {"on_each_member's_sign": {"agree": 3, "disagree": 0}, "on_each_pair's_order": {"agree": 2, "disagree": 0, "too_close_to_tell": 1}, "mean_difference": 5.57, "mean_absolute_difference_as_percent_of_the_mean_size": 8.2, "mean_absolute_difference_in_changes_between_members_as_percent_of_their_mean_size": 10.8}, "r²SCAN-D4 against ωB97M-V": {"on_each_member's_sign": {"agree": 3, "disagree": 0}, "on_each_pair's_order": {"agree": 2, "disagree": 0, "too_close_to_tell": 1}, "mean_difference": -0.5, "mean_absolute_difference_as_percent_of_the_mean_size": 1.7, "mean_absolute_difference_in_changes_between_members_as_percent_of_their_mean_size": 14.6}, "LC-ωPBE-D3(BJ) against ωB97M-V": {"on_each_member's_sign": {"agree": 3, "disagree": 0}, "on_each_pair's_order": {"agree": 2, "disagree": 0, "too_close_to_tell": 1}, "mean_difference": 24.4, "mean_absolute_difference_as_percent_of_the_mean_size": 36.1, "mean_absolute_difference_in_changes_between_members_as_percent_of_their_mean_size": 7.5}, "CCSD(T) against ωB97M-V": {"on_each_member's_sign": {"agree": 3, "disagree": 0}, "on_each_pair's_order": {"agree": 2, "disagree": 0, "too_close_to_tell": 1}, "mean_difference": 7.83, "mean_absolute_difference_as_percent_of_the_mean_size": 11.6, "mean_absolute_difference_in_changes_between_members_as_percent_of_their_mean_size": 20.4}, "ωB97M-V in C-PCM against ωB97M-V": {"on_each_member's_sign": {"agree": 3, "disagree": 0}, "on_each_pair's_order": {"agree": 2, "disagree": 0, "too_close_to_tell": 1}, "mean_difference": -5.1, "mean_absolute_difference_as_percent_of_the_mean_size": 7.6, "mean_absolute_difference_in_changes_between_members_as_percent_of_their_mean_size": 11.3}}}]}